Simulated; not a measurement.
{"formula": "AuZr2S4", "space_group": "Fd-3m", "property": "Bader charges", "method": {"name": "r²SCAN, with Bader's analysis of the density", "program": "our DFT code", "known_error": "In our tests on over 100 crystals, our DFT code's and VASP's mean charges of an element differed by 0.01 e in the median, and by about 0.3 e at most, in perchlorates, where our DFT code's match a calculation with all the electrons."}, "notes": ["A Bader charge is not an oxidation state: in a salt it's usually smaller, and in an alloy it also counts how the atoms share the space.", "Our own script averages the atoms' charges, and gives any maximum of the density on a bond between two like atoms of a non-metal or metalloid to those atoms.", "Electrons between the atoms, as in an electride, count as an atom's unless the density has a maximum there.", "The values leave out spin–orbit coupling."], "structure": {"origin_choice": 2, "cell": {"a": 10.67}, "sites": [["Au", "8a", 0.125, 0.125, 0.125], ["Zr", "16d", 0.5, 0.5, 0.5], ["S", "32e", 0.2576, 0.2576, 0.2576]], "relaxed_in": "r²SCAN", "starting_structure": "a guess, made by putting other elements into another crystal's structure, and relaxing or resizing it with learned potentials"}, "values": {"mean_charges_e": {"Au": 0.27, "Zr": 2.08, "S": -1.11}, "mean_basin_volumes_Å3": {"Au": 24.6, "Zr": 13.1, "S": 25.3}}, "ground_state": {"method": "r²SCAN", "program": "our DFT code", "energy_above_hull_meV_per_atom": 136, "magnetic_order": "none"}, "run_times": {"this_property": ["Our DFT code, r²SCAN single point with Bader charges (14 atoms, 7×7×7 k-mesh): 44 s on 4 vCPUs (Intel Xeon)."]}}